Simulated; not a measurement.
{"formula": "FrCm(SeO4)2", "space_group": "P-3", "property": "effective masses", "method": {"name": "r²SCAN without spin–orbit coupling or phonons, as the bare bands' conductivity masses, averaged over each edge's carriers at 300 K", "program": "The DFT code and BoltzTraP2 26.3.1"}, "notes": ["A carrier's mass is the harmonic mean over directions.", "The distance to the next band is the least at one k-point, among the states within 0.1 eV of the edge.", "The masses are averaged over magnetic domains.", "The moments are held in their order, which a real crystal may have lost at 300 K. Another order, even of nearly the same energy, can halve or double a heavy mass.", "Values are capped at 50 mₑ. A heavier mass is only rough, and the interpolation's noise can make it far too light.", "In reality an actinide's 5f bands are much changed by spin–orbit coupling and by correlation, which are left out, so the figures for any edge that is made of them are only a rough guide.", "The remaining notes are on the crystal's structure and ground state.", "Nearly all the compounds of Cm and Fr from which the hull is built are copies of like elements' compounds, so a missing competing phase is likelier than usual.", "The gap in r²SCAN is typically 20 to 30% too narrow, by our tests.", "With spin–orbit coupling a gap in r²SCAN is usually too narrow, so it needn't be nearer the real one than the gap without.", "r²SCAN can choose the wrong magnetic order, or give one to a crystal that really has none."], "caution": "Some of these results are doubtful; see the notes after them.", "values": {"electron_mass_mₑ": 0.63, "electron_masses_by_direction_mₑ": {"in the ab plane": 0.62, "along c": 0.64}, "electron_density_of_states_mass_mₑ": 0.61, "effective_density_of_conduction_states_at_300_K_per_cm3": 1.2e+19, "distance_to_the_next_conduction_band_of_its_spin_eV": 0.41, "hole_mass_mₑ": 21, "hole_masses_by_direction_mₑ": {"in the ab plane": 14, "along c": "over 50"}, "hole_density_of_states_mass_mₑ": 16, "effective_density_of_valence_states_at_300_K_per_cm3": 1.6e+21, "distance_to_the_next_valence_band_of_its_spin_eV": 0.01}, "structure": {"cell": {"a": 5.55, "c": 9.208}, "sites": [["Fr", "1a", 0, 0, 0], ["Cm", "1b", 0, 0, 0.5], ["Se", "2d", "1/3", "2/3", 0.281], ["O", "2d", "1/3", "2/3", 0.1054], ["O", "6g", 0.0841, 0.3656, 0.3444]], "relaxed_in": "r²SCAN", "starting_structure": "a guess, made by putting other elements into another crystal's structure, with its cell estimated from like compounds, by learned potentials and a fit to DFT's volumes"}, "ground_state": {"method": "r²SCAN", "program": "dft", "energy_above_hull_meV_per_atom": 0, "magnetic_order": "antiferromagnetic"}, "notes_on_the_results": {"notes": ["Holes: 14.0 mₑ in the ab plane and 330 along c, with a harmonic mean of 20.6. Their density-of-states mass, with all bands and valleys, is 16.0 mₑ. At the edge's own wavevector, the next band of its spin lies 0.06 eV lower. Among the states within 0.1 eV of the edge, that vertical distance falls to about 0.01 eV.", "The magnetic cell is twice as large as the crystal's primitive cell. That folds the bands, so the next band can be the same one, brought from another wavevector."], "on_the_method": {"known_error": "We have no test on magnets or on bands as narrow as its holes', whose masses depend strongly on the functional, and whose real carriers often hop as small polarons."}}, "run_times": {"this_property": ["r²SCAN single point with band energies, 5 runs (24 atoms, 96 k-points, spin-polarised): from 43 s (bands at 61 k-points) to 18 min (bands at 320 k-points) on 16 vCPUs, summing to 41 min.", "BoltzTraP2, band interpolation and Boltzmann transport (24 atoms, 14 bands, 515 irreducible k-points): 6 s on 4 vCPUs (AMD EPYC).", "Together these used 11 vCPU-hours."]}}